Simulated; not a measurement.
{"series": "Selective deposition: MoCl₅ [molybdenum pentachloride] on a layer of each inhibitor on bare Co(0001)", "what_changes": "the inhibitor", "about": "These values are gathered from the members' own records, and the series may have further members that aren't given here. A pair of members is compared in the methods that have both. The methods disagree on it if two put it in opposite orders, each by more than any stated margin, and it's otherwise too close to tell if one is within that margin. Signs are counted likewise. A percentage is null where the mean size is within the margin. Agreement between methods doesn't show that they're right.", "quantities": [{"quantity": "the whole precursor's adsorption energy on the full layer, in eV", "methods_and_checks": ["Plane-wave PAW DFT on slabs in the DFT code. Learned potentials proposed the structures, r²SCAN+rVV10 converged them, and any other method is a single point on those. Energies have no zero-point terms. Each member has the fastest of its searched reactions, by transition-state theory at 250 °C and 10 Pa, so the sort can change along the series. A product can fall back until its by-product leaves, or until a further step uses it up, which is assumed to take a second. An H atom that splits off an arriving molecule on a metal is assumed not to return. The layer is one packing in a small periodic cell, on an ideal slab, and a missing molecule repeats in every cell. A real layer has a range of gaps, and boundaries and dirt, and can spread aside to make room. A co-reactant can also change it, as by hydrolysing a silane's remaining ligands. So these numbers don't say whether a real film grows. No barrier in a layer has been checked against a measurement. Forty cases on layers were searched again, from another seed and with twice the effort. In r²SCAN+rVV10, 76 bound states moved by 0.06 eV on average (5% of the binding), and three were lower by 0.2 to 0.9 eV. 126 reactions' tops moved by 0.15 eV (13% of their mean distance from the gas's level): 12 were lower by 0.2 to 1.3 eV, and 14 higher by 0.2 to 1.0. So the fastest rate at 250 °C moved over a hundredfold on 17 of 75 faces. Both searches share their potentials and their rules for sites, and can miss the same path. These are calculated steps on ideal slabs, and no forecast of whether or where a film grows, even where the methods agree. A rule that we built on such steps called 22 of 50 published cases of selective deposition rightly (44%), where always saying “no selectivity” gets 25."], "members": [{"member": "AcOH [acetic acid]", "note": "It's held by a transfer of charge, with no bond, and so this depends on its coverage.", "r²SCAN+rVV10": -1.79, "rev-vdW-DF2": -1.33, "optB88-vdW": -1.52}, {"member": "BuSH [butanethiol]", "note": "It's held by a transfer of charge, with no bond, and so this depends on its coverage.", "r²SCAN+rVV10": -1.23, "rev-vdW-DF2": -1.01, "optB88-vdW": -1.2}, {"member": "EtOH [ethanol]", "note": "It binds more strongly beyond a barrier to its entry. It's held by a transfer of charge, with no bond, and so this depends on its coverage.", "r²SCAN+rVV10": -1.9, "rev-vdW-DF2": -1.49, "optB88-vdW": -1.74}, {"member": "Hacac [acetylacetone (enol)]", "note": "It's held by a transfer of charge, with no bond, and so this depends on its coverage.", "r²SCAN+rVV10": -2.09, "rev-vdW-DF2": -1.18, "optB88-vdW": -1.7}, {"member": "Si(nPr)(OMe)₃ [trimethoxy(propyl)silane]", "r²SCAN+rVV10": -5.01, "rev-vdW-DF2": -4.1, "optB88-vdW": -4.34}, {"member": "SiMe₂(NMe₂)₂ [bis(dimethylamino)dimethylsilane]", "r²SCAN+rVV10": -4.81, "rev-vdW-DF2": -4.12, "optB88-vdW": -4.13}, {"member": "SiMe₃(NMe₂) [(dimethylamino)trimethylsilane]", "r²SCAN+rVV10": -4.65, "rev-vdW-DF2": -3.99, "optB88-vdW": -4.08}, {"member": "aniline", "r²SCAN+rVV10": -3.6, "rev-vdW-DF2": -2.99, "optB88-vdW": -3.27}, {"member": "butanal", "note": "It's held by a transfer of charge, with no bond, and so this depends on its coverage.", "r²SCAN+rVV10": -1.22, "optB88-vdW": -1.07}, {"member": "hexyne [3-hexyne]", "note": "It's held by a transfer of charge, with no bond, and so this depends on its coverage.", "r²SCAN+rVV10": -1.82, "rev-vdW-DF2": -1.36, "optB88-vdW": -1.62}]}, {"quantity": "the energy of the fastest reaction's top on the full layer, from the reactants, in eV", "methods_and_checks": ["Plane-wave PAW DFT on slabs in the DFT code. Learned potentials proposed the structures, r²SCAN+rVV10 converged them, and any other method is a single point on those. Energies have no zero-point terms. Each member has the fastest of its searched reactions, by transition-state theory at 250 °C and 10 Pa, so the sort can change along the series. A product can fall back until its by-product leaves, or until a further step uses it up, which is assumed to take a second. An H atom that splits off an arriving molecule on a metal is assumed not to return. The layer is one packing in a small periodic cell, on an ideal slab, and a missing molecule repeats in every cell. A real layer has a range of gaps, and boundaries and dirt, and can spread aside to make room. A co-reactant can also change it, as by hydrolysing a silane's remaining ligands. So these numbers don't say whether a real film grows. No barrier in a layer has been checked against a measurement. Forty cases on layers were searched again, from another seed and with twice the effort. In r²SCAN+rVV10, 76 bound states moved by 0.06 eV on average (5% of the binding), and three were lower by 0.2 to 0.9 eV. 126 reactions' tops moved by 0.15 eV (13% of their mean distance from the gas's level): 12 were lower by 0.2 to 1.3 eV, and 14 higher by 0.2 to 1.0. So the fastest rate at 250 °C moved over a hundredfold on 17 of 75 faces. Both searches share their potentials and their rules for sites, and can miss the same path. These are calculated steps on ideal slabs, and no forecast of whether or where a film grows, even where the methods agree. A rule that we built on such steps called 22 of 50 published cases of selective deposition rightly (44%), where always saying “no selectivity” gets 25."], "members": [{"member": "AcOH [acetic acid]", "note": "MoCl₅ → MoCl₄* + Cl*. Its top is a constrained structure, and no saddle. Its product has a MoCl₄ with no bond to the face or the layer. Whether that would stay wasn't calculated. Somewhere on its path inhibitors have moved across the face, with no barrier calculated for that.", "r²SCAN+rVV10": -0.42, "rev-vdW-DF2": 0.52, "optB88-vdW": 0.26}, {"member": "BuSH [butanethiol]", "note": "[C₄H₉S]* + MoCl₅ → Cl* + [C₄H₉S]MoCl₄, where the inhibitor's group is in square brackets. Its top is a constrained structure, and no saddle. Somewhere on its path other bonds changed too, or an inhibitor was pushed up.", "rev-vdW-DF2": 1.89, "optB88-vdW": 1.66}, {"member": "EtOH [ethanol]", "note": "MoCl₅ → MoCl₅*, between the inhibitors. Its top is a constrained structure, and no saddle. Somewhere on its path inhibitors have moved across the face, with no barrier calculated for that.", "r²SCAN+rVV10": -1.51, "rev-vdW-DF2": -0.96, "optB88-vdW": -1.24}, {"member": "Hacac [acetylacetone (enol)]", "note": "MoCl₅ → MoCl₄* + Cl*. Its top is a constrained structure, and no saddle. Its product has a MoCl₄ with no bond to the face or the layer. Whether that would stay wasn't calculated.", "r²SCAN+rVV10": -1.48, "rev-vdW-DF2": -0.68, "optB88-vdW": -1.0}, {"member": "Si(nPr)(OMe)₃ [trimethoxy(propyl)silane]", "note": "MoCl₅ → MoCl₄* + Cl*.", "r²SCAN+rVV10": -4.38, "rev-vdW-DF2": -3.51, "optB88-vdW": -3.58}, {"member": "SiMe₂(NMe₂)₂ [bis(dimethylamino)dimethylsilane]", "note": "MoCl₅ → its products* (Mo–Cl parted). It's taken to have no barrier, which DFT didn't test."}, {"member": "SiMe₃(NMe₂) [(dimethylamino)trimethylsilane]", "note": "MoCl₅ → MoCl₄* + Cl*. Somewhere on its path inhibitors have moved across the face, with no barrier calculated for that.", "r²SCAN+rVV10": -4.29, "rev-vdW-DF2": -3.69, "optB88-vdW": -3.83}, {"member": "aniline", "note": "The products of scission of its Mo–Cl bond didn't keep their bonds as DFT relaxed them. The products of an attack at the N that anchors the inhibitor, with a ligand going to the face's Co didn't keep their bonds as DFT relaxed them."}, {"member": "butanal", "note": "MoCl₅ → MoCl₄* + Cl*. Its product has no bond to the surface, and may desorb. Somewhere on its path inhibitors have moved across the face, with no barrier calculated for that.", "rev-vdW-DF2": 1.46, "optB88-vdW": 1.2}, {"member": "hexyne [3-hexyne]", "note": "MoCl₅ → MoCl₄* + Cl*. Its top is a constrained structure, and no saddle. Its product has a MoCl₄ with no bond to the face or the layer. Whether that would stay wasn't calculated.", "r²SCAN+rVV10": -1.5, "rev-vdW-DF2": -0.9, "optB88-vdW": -1.17}]}, {"quantity": "the whole precursor's adsorption energy on the layer with one molecule missing, in eV", "methods_and_checks": ["Plane-wave PAW DFT on slabs in the DFT code. Learned potentials proposed the structures, r²SCAN+rVV10 converged them, and any other method is a single point on those. Energies have no zero-point terms. Each member has the fastest of its searched reactions, by transition-state theory at 250 °C and 10 Pa, so the sort can change along the series. A product can fall back until its by-product leaves, or until a further step uses it up, which is assumed to take a second. An H atom that splits off an arriving molecule on a metal is assumed not to return. The layer is one packing in a small periodic cell, on an ideal slab, and a missing molecule repeats in every cell. A real layer has a range of gaps, and boundaries and dirt, and can spread aside to make room. A co-reactant can also change it, as by hydrolysing a silane's remaining ligands. So these numbers don't say whether a real film grows. No barrier in a layer has been checked against a measurement. Forty cases on layers were searched again, from another seed and with twice the effort. In r²SCAN+rVV10, 76 bound states moved by 0.06 eV on average (5% of the binding), and three were lower by 0.2 to 0.9 eV. 126 reactions' tops moved by 0.15 eV (13% of their mean distance from the gas's level): 12 were lower by 0.2 to 1.3 eV, and 14 higher by 0.2 to 1.0. So the fastest rate at 250 °C moved over a hundredfold on 17 of 75 faces. Both searches share their potentials and their rules for sites, and can miss the same path. These are calculated steps on ideal slabs, and no forecast of whether or where a film grows, even where the methods agree. A rule that we built on such steps called 22 of 50 published cases of selective deposition rightly (44%), where always saying “no selectivity” gets 25."], "members": [{"member": "AcOH [acetic acid]", "note": "It binds more strongly beyond a barrier to its entry. It's held by a transfer of charge, with no bond, and so this depends on its coverage.", "r²SCAN+rVV10": -1.91, "rev-vdW-DF2": -1.48, "optB88-vdW": -1.72}, {"member": "EtOH [ethanol]", "r²SCAN+rVV10": -3.85, "rev-vdW-DF2": -2.97, "optB88-vdW": -3.09}, {"member": "Hacac [acetylacetone (enol)]", "r²SCAN+rVV10": -4.5, "rev-vdW-DF2": -3.99, "optB88-vdW": -4.32}, {"member": "Si(nPr)(OMe)₃ [trimethoxy(propyl)silane]", "r²SCAN+rVV10": -4.92, "rev-vdW-DF2": -4.26, "optB88-vdW": -4.27}, {"member": "SiMe₃(NMe₂) [(dimethylamino)trimethylsilane]", "r²SCAN+rVV10": -5.25, "rev-vdW-DF2": -4.61, "optB88-vdW": -4.67}, {"member": "aniline", "r²SCAN+rVV10": -5.11, "rev-vdW-DF2": -4.1, "optB88-vdW": -4.17}, {"member": "butanal", "note": "It binds more strongly beyond a barrier to its entry. It's held by a transfer of charge, with no bond, and so this depends on its coverage.", "r²SCAN+rVV10": -1.34, "rev-vdW-DF2": -1.07, "optB88-vdW": -1.38}, {"member": "hexyne [3-hexyne]", "r²SCAN+rVV10": -3.25, "rev-vdW-DF2": -2.36, "optB88-vdW": -2.42}]}, {"quantity": "the energy of the fastest reaction's top on the layer with one molecule missing, from the reactants, in eV", "methods_and_checks": ["Plane-wave PAW DFT on slabs in the DFT code. Learned potentials proposed the structures, r²SCAN+rVV10 converged them, and any other method is a single point on those. Energies have no zero-point terms. Each member has the fastest of its searched reactions, by transition-state theory at 250 °C and 10 Pa, so the sort can change along the series. A product can fall back until its by-product leaves, or until a further step uses it up, which is assumed to take a second. An H atom that splits off an arriving molecule on a metal is assumed not to return. The layer is one packing in a small periodic cell, on an ideal slab, and a missing molecule repeats in every cell. A real layer has a range of gaps, and boundaries and dirt, and can spread aside to make room. A co-reactant can also change it, as by hydrolysing a silane's remaining ligands. So these numbers don't say whether a real film grows. No barrier in a layer has been checked against a measurement. Forty cases on layers were searched again, from another seed and with twice the effort. In r²SCAN+rVV10, 76 bound states moved by 0.06 eV on average (5% of the binding), and three were lower by 0.2 to 0.9 eV. 126 reactions' tops moved by 0.15 eV (13% of their mean distance from the gas's level): 12 were lower by 0.2 to 1.3 eV, and 14 higher by 0.2 to 1.0. So the fastest rate at 250 °C moved over a hundredfold on 17 of 75 faces. Both searches share their potentials and their rules for sites, and can miss the same path. These are calculated steps on ideal slabs, and no forecast of whether or where a film grows, even where the methods agree. A rule that we built on such steps called 22 of 50 published cases of selective deposition rightly (44%), where always saying “no selectivity” gets 25."], "members": [{"member": "AcOH [acetic acid]", "note": "MoCl₅ → MoCl₅*, between the inhibitors. Its top is a constrained structure, and no saddle. Somewhere on its path inhibitors have moved across the face, with no barrier calculated for that. Somewhere on its path other bonds changed too, or an inhibitor was pushed up.", "r²SCAN+rVV10": -1.67, "rev-vdW-DF2": -1.27, "optB88-vdW": -1.54}, {"member": "BuSH [butanethiol]", "note": "[C₄H₉S]* + MoCl₅ → Cl* + [C₄H₉S]MoCl₄, where the inhibitor's group is in square brackets. Its top is a constrained structure, and no saddle. Its products apart lie higher still.", "r²SCAN+rVV10": -1.52, "rev-vdW-DF2": -0.81, "optB88-vdW": -1.17}, {"member": "EtOH [ethanol]", "note": "[C₂H₅O]* + MoCl₅ → Cl* + [C₂H₅O]MoCl₄*, where the inhibitor's group is in square brackets. Its top is a constrained structure, and no saddle.", "r²SCAN+rVV10": -2.6, "rev-vdW-DF2": -1.79, "optB88-vdW": -1.87}, {"member": "Hacac [acetylacetone (enol)]", "note": "MoCl₅ → MoCl₄* + Cl*.", "r²SCAN+rVV10": -3.99, "rev-vdW-DF2": -3.05, "optB88-vdW": -3.08}, {"member": "Si(nPr)(OMe)₃ [trimethoxy(propyl)silane]", "note": "[C₃H₉O₃Si]* + MoCl₅ → Cl* + [C₃H₉O₃Si]MoCl₄*, where the inhibitor's group is in square brackets, and the product has changes beyond this equation (2 more Cl parted from the Mo). It's taken to have no barrier, which DFT didn't test. Somewhere on its path other bonds changed too, or an inhibitor was pushed up."}, {"member": "SiMe₃(NMe₂) [(dimethylamino)trimethylsilane]", "note": "MoCl₅ → MoCl₄* + Cl*.", "r²SCAN+rVV10": -5.2, "rev-vdW-DF2": -4.46, "optB88-vdW": -4.52}, {"member": "aniline", "note": "MoCl₅ → MoCl₄* + Cl*.", "r²SCAN+rVV10": -4.8, "rev-vdW-DF2": -4.22, "optB88-vdW": -4.28}, {"member": "butanal", "note": "MoCl₅ → MoCl₅*, between the inhibitors. Its top is a constrained structure, and no saddle. Somewhere on its path inhibitors have moved across the face, with no barrier calculated for that.", "r²SCAN+rVV10": -0.9, "rev-vdW-DF2": -0.5, "optB88-vdW": -0.77}, {"member": "hexyne [3-hexyne]", "note": "MoCl₅ → MoCl₄* + Cl*. It rises to its products."}]}]}